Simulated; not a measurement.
{"material": "P-3m1 Ni₂In₃(01-11) on P4/nmm Ba₂OTe(001)", "family": "metals on semiconductors and insulators", "design": {"substrate": "Ba2OTe", "film": "Ni2In3", "fit": 1}, "method": "One abrupt interface between two stoichiometric slabs in vacuum, at 0 K, with the film strained to the substrate. Indices are on the axes of each space group's standard setting. Each crystal was relaxed beforehand in r²SCAN+rVV10 in VASP. The learned potential PET-MAD ranked its faces and endings, and with D3 chose the arrangement, and but for magnetic metals and some other magnets set the film's thinning and inner displacements and each slab's far face, which DFT holds as they are. r²SCAN+rVV10 in our DFT code (PAW, 480 eV, dipole correction) relaxed up to 6 Å on each side of the interface, and the same atoms of each slab alone, for up to three pairs of endings. The values are those of the pair with the highest work of separation less the cost of its two cuts, which is the potential's less what the bare slabs gain in DFT. Band edges are those of the unstrained bulk crystals in HSE06, plus any spin–orbit shift from r²SCAN in VASP, lined up by the atoms' potentials in each slab's middle, and followed to the interface along any field there.", "check_against_measurements": {"summary": "The barriers were compared with published measurements on 249 pairs, whatever face was measured and with a pair's two barriers related by its measured gap, and were 0.45 eV off for electrons and 0.53 for holes (root mean square), with the largest misses on wide gaps. Their differences between two substrates under one metal beat predicting none, though for electrons only narrowly without the gaps of over 5 eV, but those between two metals on one substrate didn't: they were 0.44 eV off against 0.38, though 70% of those measured at 0.2 eV or more had the right sign. The works were compared with those of 62 pairs, mostly from liquid drops on ceramics or glass and then raised by 28% (the median by which the solid metals' calculated surface energies exceed their liquids' measured surface tensions), and were 0.76 J/m² too high on average, most of all on nitrides, SiC and diamond, and their differences were worse than predicting none (1.04 against 0.54 J/m²). The dipole is unchecked. Where two metals' barriers were calculated to differ by 0.65 eV or more, the measured difference was typically a third of that, so a ranking of metals is the calculation's, and may not hold in real contacts. The 25 electron barriers that were calculated at 0.6 eV or less, with 1.5 eV or more for holes, were 0.5 eV too low on average. About a fifth of the library was added after this comparison: most of its magnets, ordered alloys and semimetals, every crystal of over 24 atoms, and those with Pr, Nd or a noble gas. Eleven electron barriers with those metals, seven of them Cr's, were then 0.77 eV off, or 0.43 without Cr on BN, which was 2.2 eV too low. Three more were stopped unfinished.", "properties": {"electron barrier": {"bar": "missed, with an error in a change of substrate of 0.63 eV, against a bar of 0.40 and 1.31 for predicting no change", "least_change_taken_as_resolved": "0.65 eV"}, "hole barrier": {"bar": "missed, with an error in a change of substrate of 0.80 eV, against a bar of 0.40 and 1.71 for predicting no change", "least_change_taken_as_resolved": "0.8 eV"}}, "failed": {"a barrier's change between two metals on one substrate": "an error of 0.44 eV, against a bar of 0.40 and 0.38 for predicting no change", "work of separation": "an error in a change of 1.04 J/m², against a bar of 0.45 and 0.54 for predicting no change"}}, "known_limit": "Against measurements of liquid metals on crystals with a gap, this method's works of separation did worse than predicting no change. They are those of ideal, clean faces, and can be many times the measured ones, above all on diamond, SiC and nitrides.", "warnings": ["Nothing tests how far the two crystals would react in time, or whether this interface could be grown. Other faces, endings or oxygen contents can give very different values."], "substrate": {"formula": "Ba2OTe", "space_group": "P4/nmm", "lattice_lengths_A": [5.042, 5.042, 9.982], "face": "(001)", "cells_in_the_ending": 1, "outer_planes_before_relaxing": "Ba, Te at 0.4 Å, O at 2.4 Å", "on_the_relaxed_bare_face": "each element's outermost atom lies at a depth of 0.0 Å for Ba, 0.3 Å for Te and 2.4 Å for O", "hse06_gap_eV": 2.42, "r2scan_rvv10_gap_without_spin_orbit_coupling_eV": 2.1, "spin_orbit_coupling_included": true, "bare_ionisation_energy_eV": 4.38, "bare_electron_affinity_eV": 1.96}, "film": {"formula": "Ni2In3", "space_group": "P-3m1", "lattice_lengths_A": [4.377, 4.377, 5.264], "face": "(01-11)", "cells_in_the_ending": 1, "outer_planes_before_relaxing": "In, Ni at 0.4 Å, In at 1.0 Å, Ni at 1.6 Å", "on_the_relaxed_bare_face": "each element's outermost atom lies at a depth of 0.0 Å for In and 0.4 Å for Ni", "note": "The lattice lengths are the unstrained crystal's, and the bare levels the strained film's.", "bare_work_function_eV": 4.29}, "fit": "5 cells of Ni₂In₃(01-11) on 6 of Ba₂OTe(001), with [1-213] along [110], in 152.5 Å² and 196 atoms; the film is strained by +4.3% and +3.0% in the plane and −2.4% along its normal", "values": {"electron_barrier_eV": 0.63, "hole_barrier_eV": 1.79, "work_of_separation_J_per_m2": 0.57, "shortest_distance_across_A": 2.86, "interface_dipole_eV": 1.7}, "standard_errors": {}, "definitions": {"electron_barrier_eV": "The substrate's conduction edge less the Fermi level.", "hole_barrier_eV": "The Fermi level less the substrate's valence edge.", "work_of_separation_J_per_m2": "The energy to part the interface into two relaxed slabs, with the film still strained.", "shortest_distance_across_A": "The shortest distance between an atom of the substrate and one of the film.", "interface_dipole_eV": "How far joining raises the film's levels against the substrate's, from where a common vacuum level puts them."}, "search": ["the learned potential PET-MAD, with D3's dispersion, relaxed 32 placings, and has a work of separation of 0.55 J/m² for this one", "Ba₂OTe ends, before relaxing and in one cell of its face, in Ba, Te at 0.4 Å, O at 2.4 Å", "Ni₂In₃ ends, before relaxing and in one cell of its face, in In, Ni at 0.4 Å, In at 1.0 Å, Ni at 1.6 Å"], "other_endings": [], "bonding": "shortest distance across 2.86 Å (Ni–Te, the film's atom first); contacts within 1.17 times their covalent radii and 0.7 Å of both atoms' shortest: Ni–Te 0.7 per nm² at 2.86 Å, In–Te 2.0 per nm² at 3.03–3.18 Å, Ni–Ba 2.0 per nm² at 3.14–3.69 Å, In–Ba 7.2 per nm² at 3.28–4.14 Å", "structure": {"cell_A": [[5.042, 5.042, 0.0], [-15.125, 15.125, 0.0], [0.0, 0.0, 43.2]], "symbols": "Ba Te O Ba Ba O Te Ba Ba Te O Ba Ba O Te Ba Ba Te O Ba Ba O Te Ba Ba Te O Ba Ba O Te Ba Ba Te O Ba Ba O Te Ba Ba Te O Ba Ba O Te Ba Ba Te O Ba Ba O Te Ba Ba Te O Ba Ba O Te Ba Ba Te O Ba Ba O Te Ba Ba Te O Ba Ba O Te Ba Ba Te O Ba Ba O Te Ba Ba Te O Ba Ba O Te Ba In Ni In Ni In In Ni In Ni In In Ni In Ni In In Ni In Ni In In Ni In Ni In In Ni In Ni In In Ni In Ni In In Ni In Ni In In Ni In Ni In In Ni In Ni In In Ni In Ni In In Ni In Ni In In Ni In Ni In In Ni In Ni In In Ni In Ni In In Ni In Ni In In Ni In Ni In In Ni In Ni In In Ni In Ni In In Ni In Ni In", "substrate_atoms": 96, "positions_from_the_learned_potential_A": [[-10.08, 12.61, 6.86], [-7.56, 10.09, 7.18], [-10.08, 12.61, 9.24], [-5.05, 15.13, 10.14], [-7.57, 12.6, 10.14], [-7.56, 10.08, 11.02], [-10.08, 12.6, 13.11], [-7.56, 10.08, 13.46], [-10.08, 12.6, 16.77], [-7.56, 10.08, 17.13], [-10.08, 12.6, 19.21], [-10.06, 10.09, 20.08], [-7.55, 12.6, 20.12], [-7.57, 10.06, 21.02], [-9.95, 12.61, 22.96], [-7.54, 9.99, 23.47], [-10.08, 17.65, 6.86], [-7.56, 15.13, 7.18], [-10.08, 17.65, 9.24], [-10.09, 15.13, 10.14], [-7.57, 17.65, 10.14], [-7.56, 15.13, 11.02], [-10.08, 17.65, 13.11], [-7.56, 15.13, 13.46], [-10.08, 17.65, 16.77], [-7.56, 15.13, 17.13], [-10.08, 17.65, 19.21], [-10.07, 15.13, 20.05], [-7.57, 17.65, 19.98], [-7.55, 15.15, 20.91], [-10.18, 17.63, 22.94], [-7.58, 15.29, 23.32], [-5.04, 7.57, 6.86], [-2.52, 5.04, 7.18], [-5.04, 7.57, 9.24], [-0.01, 10.08, 10.14], [-2.53, 7.56, 10.14], [-2.52, 5.04, 11.02], [-5.04, 7.56, 13.11], [-2.52, 5.04, 13.46], [-5.04, 7.56, 16.77], [-2.52, 5.04, 17.13], [-5.04, 7.56, 19.21], [-5.01, 5.06, 20.08], [-2.53, 7.59, 20.12], [-2.5, 4.97, 21.0], [-4.93, 7.62, 22.96], [-2.54, 5.03, 23.46], [-5.04, 12.61, 6.86], [-2.52, 10.09, 7.18], [-5.04, 12.61, 9.24], [-5.05, 10.08, 10.14], [-2.53, 12.6, 10.14], [-2.52, 10.08, 11.02], [-5.04, 12.6, 13.11], [-2.52, 10.08, 13.46], [-5.04, 12.6, 16.77], [-2.52, 10.08, 17.13], [-5.04, 12.6, 19.21], [-5.06, 10.08, 20.1], [-7.54, 7.58, 20.02], [-2.52, 10.16, 20.91], [-5.26, 12.68, 23.32], [-2.49, 10.27, 23.33], [0.0, 2.52, 6.86], [-12.6, 15.13, 7.18], [0.0, 2.53, 9.24], [5.04, 5.04, 10.14], [2.51, 2.52, 10.14], [-12.6, 15.13, 11.02], [-0.0, 2.52, 13.11], [-12.6, 15.13, 13.46], [-0.0, 2.52, 16.77], [-12.6, 15.13, 17.13], [-0.0, 2.52, 19.21], [4.98, 5.01, 20.13], [-12.62, 17.61, 20.04], [-12.63, 15.09, 20.89], [-0.03, 2.21, 23.33], [-12.56, 15.01, 23.28], [0.0, 7.57, 6.86], [2.52, 5.04, 7.18], [0.0, 7.57, 9.24], [-0.01, 5.04, 10.14], [2.51, 7.56, 10.14], [2.52, 5.04, 11.02], [0.0, 7.56, 13.11], [2.52, 5.04, 13.46], [0.0, 7.56, 16.77], [2.52, 5.04, 17.13], [0.0, 7.56, 19.21], [-0.06, 5.04, 20.03], [2.49, 7.51, 20.13], [2.4, 4.98, 21.0], [-0.1, 7.61, 23.01], [2.34, 4.78, 23.45], [-3.02, 8.99, 36.34], [-1.66, 6.68, 35.94], [-4.34, 6.36, 35.78], [-1.87, 11.29, 35.05], [-0.61, 8.79, 34.72], [-1.96, 6.1, 33.48], [-4.71, 5.62, 33.15], [-2.32, 10.4, 32.64], [-0.92, 8.16, 32.06], [-3.71, 7.64, 31.71], [-5.02, 5.05, 30.58], [-2.75, 9.57, 30.19], [-1.34, 7.33, 29.65], [-4.0, 7.07, 29.1], [-1.72, 11.63, 28.83], [-2.94, 8.86, 27.53], [-1.85, 6.43, 27.22], [-0.27, 4.45, 26.56], [-2.06, 11.01, 26.35], [-0.51, 8.61, 25.83], [-7.06, 11.01, 36.34], [-5.69, 8.7, 35.94], [-3.33, 13.41, 35.78], [-5.91, 13.31, 35.05], [-4.64, 10.81, 34.72], [-5.99, 8.12, 33.48], [-3.7, 12.68, 33.15], [-6.36, 12.42, 32.64], [-4.95, 10.18, 32.06], [-7.74, 9.65, 31.71], [-4.04, 12.12, 30.56], [-6.8, 11.57, 30.17], [-5.37, 9.36, 29.6], [-8.03, 9.08, 29.12], [-5.77, 13.52, 28.63], [-7.23, 10.99, 27.48], [-5.9, 8.44, 27.23], [-4.46, 6.32, 26.49], [-6.06, 12.97, 25.97], [-4.73, 10.63, 26.14], [-11.09, 13.03, 36.34], [-9.73, 10.71, 35.94], [-7.37, 15.43, 35.78], [-9.94, 15.32, 35.05], [-8.67, 12.82, 34.72], [-10.02, 10.14, 33.48], [-7.73, 14.7, 33.15], [-10.39, 14.43, 32.64], [-8.99, 12.2, 32.06], [-6.73, 16.71, 31.71], [-7.99, 14.07, 30.54], [-10.79, 13.59, 30.21], [-9.44, 11.28, 29.66], [-7.04, 16.13, 29.16], [-9.8, 15.71, 28.9], [-11.03, 12.88, 27.58], [-9.86, 10.43, 27.19], [-3.41, 13.28, 26.59], [-10.06, 15.14, 26.44], [-8.85, 12.76, 25.74], [-10.08, 20.08, 36.34], [-8.72, 17.77, 35.94], [-11.4, 17.45, 35.78], [1.15, 2.21, 35.05], [-12.71, 14.84, 34.72], [-9.01, 17.19, 33.48], [-11.77, 16.72, 33.15], [0.7, 1.32, 32.64], [-13.02, 14.21, 32.06], [-10.77, 18.73, 31.71], [-12.13, 16.18, 30.56], [0.28, 0.51, 30.18], [-8.39, 18.44, 29.65], [-11.04, 18.15, 29.1], [1.33, 2.56, 28.63], [4.9, 4.96, 27.53], [-8.84, 17.52, 27.29], [-7.43, 15.28, 26.72], [1.08, 2.13, 26.08], [-12.66, 14.96, 26.59], [1.01, 6.98, 36.34], [2.37, 4.66, 35.94], [-0.31, 4.34, 35.78], [-2.88, 4.23, 35.05], [-1.62, 1.73, 34.72], [2.08, 4.09, 33.48], [-0.68, 3.61, 33.15], [-3.33, 3.34, 32.64], [3.11, 6.15, 32.06], [0.33, 5.62, 31.71], [-0.9, 2.99, 30.54], [1.32, 7.55, 30.22], [2.68, 5.27, 29.64], [0.06, 5.07, 29.15], [-2.68, 4.61, 28.9], [1.0, 7.0, 27.64], [2.31, 4.49, 27.1], [-11.29, 17.54, 26.25], [-2.94, 4.11, 26.42], [-1.61, 1.9, 26.05]], "relaxed_positions_A": [[-10.08, 12.61, 6.86], [-7.56, 10.09, 7.18], [-10.08, 12.61, 9.24], [-5.05, 15.13, 10.14], [-7.57, 12.6, 10.14], [-7.56, 10.08, 11.02], [-10.08, 12.6, 13.11], [-7.56, 10.08, 13.46], [-10.08, 12.6, 16.77], [-7.56, 10.08, 17.13], [-10.08, 12.6, 19.21], [-10.05, 10.09, 20.1], [-7.55, 12.6, 20.15], [-7.57, 10.07, 21.05], [-9.96, 12.64, 22.99], [-7.54, 10.01, 23.52], [-10.08, 17.65, 6.86], [-7.56, 15.13, 7.18], [-10.08, 17.65, 9.24], [-10.09, 15.13, 10.14], [-7.57, 17.65, 10.14], [-7.56, 15.13, 11.02], [-10.08, 17.65, 13.11], [-7.56, 15.13, 13.46], [-10.08, 17.65, 16.77], [-7.56, 15.13, 17.13], [-10.08, 17.65, 19.21], [-10.06, 15.13, 20.08], [-7.57, 17.65, 20.0], [-7.53, 15.16, 20.94], [-10.18, 17.63, 22.96], [-7.55, 15.29, 23.37], [-5.04, 7.57, 6.86], [-2.52, 5.04, 7.18], [-5.04, 7.57, 9.24], [-0.01, 10.08, 10.14], [-2.53, 7.56, 10.14], [-2.52, 5.04, 11.02], [-5.04, 7.56, 13.11], [-2.52, 5.04, 13.46], [-5.04, 7.56, 16.77], [-2.52, 5.04, 17.13], [-5.04, 7.56, 19.21], [-5.01, 5.06, 20.1], [-2.53, 7.59, 20.14], [-2.5, 4.98, 21.0], [-4.94, 7.61, 22.96], [-2.55, 5.05, 23.48], [-5.04, 12.61, 6.86], [-2.52, 10.09, 7.18], [-5.04, 12.61, 9.24], [-5.05, 10.08, 10.14], [-2.53, 12.6, 10.14], [-2.52, 10.08, 11.02], [-5.04, 12.6, 13.11], [-2.52, 10.08, 13.46], [-5.04, 12.6, 16.77], [-2.52, 10.08, 17.13], [-5.04, 12.6, 19.21], [-5.05, 10.08, 20.12], [-7.54, 7.58, 20.06], [-2.53, 10.15, 20.94], [-5.21, 12.64, 23.31], [-2.48, 10.24, 23.36], [0.0, 2.52, 6.86], [-12.6, 15.13, 7.18], [0.0, 2.53, 9.24], [5.04, 5.04, 10.14], [2.51, 2.52, 10.14], [-12.6, 15.13, 11.02], [0.0, 2.52, 13.11], [-12.6, 15.13, 13.46], [0.0, 2.52, 16.77], [-12.6, 15.13, 17.13], [0.0, 2.52, 19.21], [4.96, 5.01, 20.14], [-12.62, 17.61, 20.06], [-12.64, 15.09, 20.91], [-0.1, 2.25, 23.29], [-12.6, 15.03, 23.3], [0.0, 7.57, 6.86], [2.52, 5.04, 7.18], [0.0, 7.57, 9.24], [-0.01, 5.04, 10.14], [2.51, 7.56, 10.14], [2.52, 5.04, 11.02], [0.0, 7.56, 13.11], [2.52, 5.04, 13.46], [0.0, 7.56, 16.77], [2.52, 5.04, 17.13], [0.0, 7.56, 19.21], [-0.06, 5.03, 20.05], [2.49, 7.52, 20.15], [2.4, 4.97, 21.02], [-0.08, 7.61, 23.04], [2.33, 4.78, 23.48], [-3.02, 8.97, 36.39], [-1.66, 6.66, 35.99], [-4.34, 6.33, 35.83], [-1.87, 11.27, 35.1], [-0.61, 8.77, 34.77], [-1.95, 6.08, 33.53], [-4.71, 5.6, 33.2], [-2.32, 10.38, 32.69], [-0.92, 8.14, 32.1], [-3.71, 7.62, 31.76], [-5.01, 5.04, 30.62], [-2.75, 9.56, 30.22], [-1.34, 7.32, 29.68], [-3.99, 7.07, 29.12], [-1.7, 11.63, 28.86], [-2.97, 8.88, 27.55], [-1.84, 6.45, 27.23], [-0.27, 4.45, 26.59], [-2.06, 11.01, 26.39], [-0.53, 8.58, 25.9], [-7.06, 10.99, 36.39], [-5.69, 8.67, 35.99], [-3.33, 13.39, 35.83], [-5.91, 13.29, 35.1], [-4.64, 10.78, 34.77], [-5.99, 8.1, 33.53], [-3.7, 12.66, 33.2], [-6.36, 12.39, 32.69], [-4.95, 10.16, 32.1], [-7.74, 9.63, 31.76], [-4.03, 12.11, 30.6], [-6.8, 11.57, 30.22], [-5.38, 9.35, 29.64], [-8.02, 9.08, 29.15], [-5.77, 13.54, 28.66], [-7.21, 10.99, 27.52], [-5.88, 8.45, 27.24], [-4.45, 6.33, 26.51], [-6.06, 12.98, 26.02], [-4.74, 10.65, 26.16], [-11.09, 13.0, 36.39], [-9.72, 10.69, 35.99], [-7.37, 15.41, 35.83], [-9.94, 15.3, 35.1], [-8.67, 12.8, 34.77], [-10.02, 10.11, 33.53], [-7.73, 14.68, 33.2], [-10.39, 14.41, 32.69], [-8.98, 12.17, 32.1], [-6.73, 16.69, 31.76], [-7.99, 14.07, 30.59], [-10.8, 13.58, 30.26], [-9.44, 11.27, 29.7], [-7.02, 16.13, 29.2], [-9.79, 15.71, 28.91], [-11.01, 12.89, 27.63], [-9.84, 10.46, 27.24], [-3.41, 13.3, 26.62], [-10.04, 15.15, 26.46], [-8.83, 12.75, 25.81], [-10.08, 20.06, 36.39], [-8.72, 17.75, 35.99], [-11.4, 17.43, 35.83], [1.15, 2.19, 35.1], [-12.71, 14.82, 34.77], [-9.01, 17.17, 33.53], [-11.77, 16.69, 33.2], [0.7, 1.3, 32.69], [-13.02, 14.19, 32.1], [-10.76, 18.71, 31.76], [-12.11, 16.17, 30.6], [0.27, 0.5, 30.23], [-8.4, 18.42, 29.68], [-11.04, 18.17, 29.12], [1.34, 2.58, 28.69], [4.92, 4.98, 27.56], [-8.82, 17.55, 27.31], [-7.42, 15.31, 26.75], [1.1, 2.1, 26.16], [-12.66, 14.9, 26.58], [1.01, 6.95, 36.39], [2.38, 4.64, 35.99], [-0.31, 4.32, 35.83], [-2.88, 4.21, 35.1], [-1.61, 1.71, 34.77], [2.08, 4.06, 33.53], [-0.67, 3.59, 33.2], [-3.33, 3.32, 32.69], [3.12, 6.12, 32.1], [0.33, 5.6, 31.76], [-0.91, 2.99, 30.59], [1.32, 7.55, 30.26], [2.69, 5.27, 29.67], [0.08, 5.09, 29.18], [-2.67, 4.63, 28.92], [1.02, 7.0, 27.66], [2.31, 4.52, 27.16], [-11.31, 17.54, 26.33], [-2.95, 4.12, 26.45], [-1.59, 1.89, 26.08]], "largest_force_eV_per_A": 0.027}, "run_times": ["structure search with the learned potential PET-MAD and D3 (196 atoms): 211 s on 16 vCPUs (Intel Xeon).", "r²SCAN+rVV10 potentials and edges of a bulk crystal in our DFT code (8 atoms): 6 s on 16 vCPUs (AMD EPYC).", "HSE06 band edges of a bulk crystal in our DFT code (8 atoms): 8 s on 16 vCPUs (AMD EPYC).", "r²SCAN+rVV10 relaxation of a slab in our DFT code, 3 runs (96 to 196 atoms): 83 to 812 s each on 16 vCPUs (AMD EPYC, Intel Xeon).", "r²SCAN+rVV10 single point of a slab in our DFT code (196 atoms): 840 s on 60 vCPUs (Intel Xeon).", "r²SCAN+rVV10 single point of a slab in our DFT code, 2 runs (96 to 100 atoms): 68 to 231 s each on 16 vCPUs (AMD EPYC)."]}